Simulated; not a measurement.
{"title": "Ordered monolayers of R–SH (R = octyl) on bare Cu(110)", "method": "Plane-wave PAW DFT in VASP 6.6.1, at 0 K with no vibrations. rev-vdW-DF2 relaxed the structures, and r²SCAN+rVV10, optB88-vdW and BEEF-vdW are single points on those. The three vdW-DFs use VASP's recommended PAW datasets at 500 eV, and r²SCAN+rVV10 harder ones at 600 eV. The single points have real-space projectors, a dipole correction and on a metal a finer mesh of k-points than the relaxations. Smearing is Gaussian, of 0.15 eV on a metal and otherwise 0.03, and energies are extrapolated to none. At each density, rigid molecules with extended chains were packed from random starts, the learned potential PET-MAD-S with D3 relaxed and varied the best of those, and DFT relaxed the lowest few. The free molecule is the lowest of up to four conformers, with its chain extended.", "known_errors": "This kind of calculation missed our marks against measured monolayers, each of which was compared at its measured density, or else at the one with the lowest energy per molecule. For 33 layers the change of work function was off by 0.5 to 0.6 eV (69 to 87%, by the functional), mostly too negative, which is about as poor as guessing one value. Only 8 of those were measured from a clean face, and there rev-vdW-DF2 was off by 0.4 eV (56%). The tilts of 22 were off by 23° (109%), mostly too large. The thicknesses of 13 were off by 18%, and the densities of 18 by 19%, both mostly too small. The energies are unchecked. A second, harder search of 55 random layers found a packing over 0.1 eV lower for 3 of them, by up to 0.3 eV (16%). It moved their changes of work function, which depend strongly on the packing, by about 0.14 eV (12%) on average, and by up to 1.6 eV. Finer k-points moved 16 layers' energies by at most 0.02 eV (0.3% on average). The layer is a perfect crystal with at most three molecules in its cell, on a flat face. So small a cell can space the heads unevenly, which overstates a layer's crowding. A real layer has disordered chains, domains and pinholes, and may rebuild the face, as thiolates do on Cu, Ag and Au by binding adatoms. The search started from the stated form of the head, with acidic protons free to move, so another form may be lower. No barrier to forming the layer, or to its falling apart, was calculated. The energies leave out the entropy that a gas loses on binding, and any solvent, so they don't by themselves say which density forms. ", "face": {"name": "bare Cu(110)", "made": "The slab was cut from the bulk crystal, with 6 atomic layers. The lowest 2 are held at the bulk's places. It keeps the lattice constants of r²SCAN+rVV10, and was relaxed again in each layer's own cell.", "known_error": "This slab is thin: in single points with six more planes, two layers bound about 0.05 eV (2 to 5%) more weakly, and their changes of work function were up to 0.1 eV more negative, which is a third of the smaller."}, "molecule": {"formula": "C₈H₁₈S", "smiles": "SCCCCCCCC", "R": "octyl"}, "equation": "R–SH → RS* + ½ H₂", "notation": "* marks what is on the face, and a negative energy is downhill from the clean face and the gas. A tilt is from the face's normal, and the thickness runs from the clean face's highest atom to each molecule's highest, both other than H, and is averaged over the cell's molecules. The change of work function is that of the vacuum level over the face, against that under the slab.", "layers": [{"molecules_per_nm²": 5.58, "area_per_molecule_Å²": 17.9, "molecules_in_the_cell": 1, "k_points": "10×10", "energy_of_the_equation_per_molecule_eV": {"rev-vdW-DF2": -2.08, "r²SCAN+rVV10": -2.33, "optB88-vdW": -2.37, "BEEF-vdW": -1.54}, "energy_per_area_in_rev-vdW-DF2_eV_per_nm²": -11.6, "change_of_work_function_eV": {"rev-vdW-DF2": -0.71, "r²SCAN+rVV10": -0.63, "optB88-vdW": -0.68, "BEEF-vdW": -0.52}, "work_function_of_the_clean_slab_eV": {"rev-vdW-DF2": 4.74, "r²SCAN+rVV10": 4.55, "optB88-vdW": 4.75, "BEEF-vdW": 4.64}, "tilt_of_each_tail_degrees": [23], "thickness_Å": 11.3, "gauche_bonds_within_the_cell's_tails": 0, "each_molecule's_bonds_to_the_face_Å": ["S–Cu 2.24, S–Cu 2.24"], "packings_relaxed_with_the_potential": 52, "DFT's_other_packings_above_it_eV_per_molecule": [0.04, 0.04]}, {"molecules_per_nm²": 4.46, "area_per_molecule_Å²": 22.4, "molecules_in_the_cell": 2, "k_points": "4×10", "energy_of_the_equation_per_molecule_eV": {"rev-vdW-DF2": -2.07, "r²SCAN+rVV10": -2.33, "optB88-vdW": -2.35, "BEEF-vdW": -1.52}, "energy_per_area_in_rev-vdW-DF2_eV_per_nm²": -9.2, "change_of_work_function_eV": {"rev-vdW-DF2": -0.65, "r²SCAN+rVV10": -0.6, "optB88-vdW": -0.64, "BEEF-vdW": -0.49}, "work_function_of_the_clean_slab_eV": {"rev-vdW-DF2": 4.72, "r²SCAN+rVV10": 4.55, "optB88-vdW": 4.74, "BEEF-vdW": 4.65}, "tilt_of_each_tail_degrees": [43, 42], "thickness_Å": 9.4, "gauche_bonds_within_the_cell's_tails": 0, "each_molecule's_bonds_to_the_face_Å": ["S–Cu 2.24, S–Cu 2.26", "S–Cu 2.27, S–Cu 2.30"], "packings_relaxed_with_the_potential": 80, "DFT's_other_packings_above_it_eV_per_molecule": [0.06, 0.06]}, {"molecules_per_nm²": 3.72, "area_per_molecule_Å²": 26.9, "molecules_in_the_cell": 1, "k_points": "7×9", "energy_of_the_equation_per_molecule_eV": {"rev-vdW-DF2": -2.04, "r²SCAN+rVV10": -2.27, "optB88-vdW": -2.3, "BEEF-vdW": -1.6}, "energy_per_area_in_rev-vdW-DF2_eV_per_nm²": -7.6, "change_of_work_function_eV": {"rev-vdW-DF2": -0.67, "r²SCAN+rVV10": -0.62, "optB88-vdW": -0.61, "BEEF-vdW": -0.51}, "work_function_of_the_clean_slab_eV": {"rev-vdW-DF2": 4.73, "r²SCAN+rVV10": 4.55, "optB88-vdW": 4.75, "BEEF-vdW": 4.66}, "tilt_of_each_tail_degrees": [50], "thickness_Å": 8.4, "gauche_bonds_within_the_cell's_tails": 0, "each_molecule's_bonds_to_the_face_Å": ["S–Cu 2.24, S–Cu 2.24"], "packings_relaxed_with_the_potential": 54, "DFT's_other_packings_above_it_eV_per_molecule": [0.06, 0.18]}], "between_the_densities": {"molecules_per_nm²_with_the_lowest_energy_per_molecule": {"rev-vdW-DF2": 5.58, "r²SCAN+rVV10": 4.46, "optB88-vdW": 5.58, "BEEF-vdW": 3.72}, "one_density_is_within_0.05_eV_of_the_lowest_in_every_method": false, "energy_of_each_added_molecule_eV": {"from 3.72 to 4.46 per nm²": {"rev-vdW-DF2": -2.2, "r²SCAN+rVV10": -2.6, "optB88-vdW": -2.6, "BEEF-vdW": -1.1}, "from 4.46 to 5.58 per nm²": {"rev-vdW-DF2": -2.1, "r²SCAN+rVV10": -2.3, "optB88-vdW": -2.4, "BEEF-vdW": -1.6}}, "note": "An added molecule's energy is a small difference between two layers, which magnifies their errors several times."}, "structure_of_one_layer": {"molecules_per_nm²": 4.46, "cell_Å": [[-7.552, 7.121, 0.0], [-2.518, -3.56, 0.0], [0.0, 0.0, 36.0]], "atoms_Å": ["Cu -6.29 5.34 1.00 held", "Cu -7.55 3.56 2.26 held", "Cu -6.29 5.33 3.56", "Cu -7.55 3.56 4.86", "Cu -6.30 5.37 6.17", "Cu -2.57 -0.10 7.39", "Cu -3.78 1.78 1.00 held", "Cu -5.04 0.00 2.26 held", "Cu -3.78 1.78 3.55", "Cu -5.04 -0.00 4.82", "Cu -3.78 1.76 6.15", "Cu -7.54 3.55 7.42", "Cu -6.29 1.78 1.00 held", "Cu -5.04 3.56 2.26 held", "Cu -6.30 1.79 3.56", "Cu -5.04 3.57 4.87", "Cu -6.30 1.77 6.10", "Cu -0.00 0.08 7.44", "Cu -3.78 -1.78 1.00 held", "Cu -2.52 0.00 2.26 held", "Cu -3.77 -1.79 3.56", "Cu -2.52 -0.02 4.84", "Cu -3.83 -1.83 6.11", "Cu -5.00 3.57 7.44", "Cu -1.26 -1.78 1.00 held", "Cu 0.00 0.00 2.26 held", "Cu -1.26 -1.78 3.55", "Cu 0.00 0.01 4.85", "Cu -1.21 -1.77 6.10", "Cu -5.06 0.00 7.30", "S -6.26 3.10 9.23", "C -6.52 4.57 10.32", "C -7.60 4.27 11.35", "C -7.89 5.48 12.24", "C -9.05 5.24 13.21", "C -9.33 6.44 14.12", "C -10.52 6.23 15.07", "C -10.77 7.42 15.99", "C -11.95 7.23 16.94", "H -6.79 5.43 9.69", "H -5.55 4.80 10.79", "H -7.30 3.41 11.97", "H -8.52 3.98 10.82", "H -8.12 6.35 11.60", "H -6.98 5.75 12.82", "H -8.85 4.35 13.82", "H -9.96 5.00 12.62", "H -8.42 6.66 14.72", "H -9.51 7.34 13.50", "H -11.43 6.03 14.47", "H -10.35 5.32 15.68", "H -10.93 8.33 15.37", "H -9.85 7.63 16.57", "H -11.79 6.37 17.61", "H -12.10 8.12 17.57", "H -12.88 7.05 16.39", "S 0.04 1.81 8.94", "C -1.50 1.80 9.97", "C -1.72 3.09 10.75", "C -2.91 2.95 11.70", "C -3.14 4.18 12.58", "C -4.28 3.97 13.58", "C -4.51 5.15 14.53", "C -5.62 4.89 15.55", "C -5.85 6.06 16.52", "H -1.38 0.94 10.65", "H -2.36 1.59 9.31", "H -1.88 3.93 10.05", "H -0.81 3.33 11.33", "H -2.76 2.07 12.34", "H -3.83 2.75 11.10", "H -3.35 5.06 11.95", "H -2.21 4.41 13.13", "H -5.22 3.75 13.04", "H -4.07 3.06 14.18", "H -3.57 5.38 15.07", "H -4.75 6.05 13.95", "H -5.38 3.98 16.12", "H -6.56 4.67 15.01", "H -6.10 6.98 15.98", "H -6.67 5.84 17.22", "H -4.94 6.26 17.11"]}, "run_times": ["rev-vdW-DF2 relaxation of a molecule in VASP, with the learned potential PET-MAD-S choosing the steps, 2 runs (27 atoms): 268 to 273 s each on 32 vCPUs (AMD EPYC).", "single points of a molecule in VASP, in rev-vdW-DF2, optB88-vdW, BEEF-vdW (27 atoms): 271 s on 32 vCPUs (AMD EPYC).", "single points of a molecule in VASP, in r²SCAN+rVV10 (27 atoms): 659 s on 32 vCPUs (AMD EPYC).", "rev-vdW-DF2 relaxation of a molecule in VASP, with the learned potential PET-MAD-S choosing the steps (2 atoms): 160 s on 8 vCPUs (AMD EPYC).", "single points of a molecule in VASP, in rev-vdW-DF2, optB88-vdW, BEEF-vdW (2 atoms): 206 s on 8 vCPUs (AMD EPYC).", "single points of a molecule in VASP, in r²SCAN+rVV10 (2 atoms): 183 s on 8 vCPUs (AMD EPYC).", "search over packings with the learned potential PET-MAD-S and D3, 2 runs (38 to 44 atoms): 172 to 179 s each on 16 vCPUs (AMD EPYC, Intel Xeon).", "rev-vdW-DF2 relaxation in VASP, with the learned potential PET-MAD-S choosing the steps, 12 runs (12 to 44 atoms): 381 to 7,949 s each on 16 vCPUs (AMD EPYC, Intel Xeon).", "single points in VASP, in rev-vdW-DF2, optB88-vdW, BEEF-vdW, 5 runs (12 to 44 atoms): 925 to 2,536 s each on 16 vCPUs (AMD EPYC, Intel Xeon).", "single points in VASP, in r²SCAN+rVV10, 6 runs (12 to 82 atoms): 671 to 3,419 s each on 32 vCPUs (AMD EPYC, Intel Xeon).", "single points in VASP, in rev-vdW-DF2, with spin, 2 runs (38 to 44 atoms): 485 to 588 s each on 16 vCPUs (Intel Xeon).", "search over packings with the learned potential PET-MAD-S and D3 (82 atoms): 440 s on 32 vCPUs (AMD EPYC).", "rev-vdW-DF2 relaxation in VASP, with the learned potential PET-MAD-S choosing the steps, 3 runs (82 atoms): 1,089 to 1,618 s each on 32 vCPUs (AMD EPYC, Intel Xeon).", "single points in VASP, in rev-vdW-DF2, optB88-vdW, BEEF-vdW (82 atoms): 4,909 s on 32 vCPUs (AMD EPYC).", "single points in VASP, in rev-vdW-DF2, with spin (82 atoms): 597 s on 32 vCPUs (AMD EPYC)."]}